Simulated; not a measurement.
{"material": "P-3m1 Ag₂F(01-11) on F-43m BP(110)", "family": "metals on semiconductors and insulators", "design": {"substrate": "BP", "film": "Ag2F", "fit": 1}, "method": "One abrupt interface between two stoichiometric slabs in vacuum, at 0 K, with the film strained to the substrate. Indices are on the axes of each space group's standard setting. Each crystal was relaxed beforehand in r²SCAN+rVV10 in VASP. The learned potential PET-MAD ranked its faces and endings, and with D3 chose the arrangement, and but for magnetic metals and some other magnets set the film's thinning and inner displacements and each slab's far face, which DFT holds as they are. r²SCAN+rVV10 in our DFT code (PAW, 480 eV, dipole correction) relaxed up to 6 Å on each side of the interface, and the same atoms of each slab alone, for up to three pairs of endings. The values are those of the pair with the highest work of separation less the cost of its two cuts, which is the potential's less what the bare slabs gain in DFT. Band edges are those of the unstrained bulk crystals in HSE06, plus any spin–orbit shift from r²SCAN in VASP, lined up by the atoms' potentials in each slab's middle, and followed to the interface along any field there.", "check_against_measurements": {"summary": "The barriers were compared with published measurements on 249 pairs, whatever face was measured and with a pair's two barriers related by its measured gap, and were 0.45 eV off for electrons and 0.53 for holes (root mean square), with the largest misses on wide gaps. Their differences between two substrates under one metal beat predicting none, though for electrons only narrowly without the gaps of over 5 eV, but those between two metals on one substrate didn't: they were 0.44 eV off against 0.38, though 70% of those measured at 0.2 eV or more had the right sign. The works were compared with those of 62 pairs, mostly from liquid drops on ceramics or glass and then raised by 28% (the median by which the solid metals' calculated surface energies exceed their liquids' measured surface tensions), and were 0.76 J/m² too high on average, most of all on nitrides, SiC and diamond, and their differences were worse than predicting none (1.04 against 0.54 J/m²). The dipole is unchecked. Where two metals' barriers were calculated to differ by 0.65 eV or more, the measured difference was typically a third of that, so a ranking of metals is the calculation's, and may not hold in real contacts. The 25 electron barriers that were calculated at 0.6 eV or less, with 1.5 eV or more for holes, were 0.5 eV too low on average. About a fifth of the library was added after this comparison: most of its magnets, ordered alloys and semimetals, every crystal of over 24 atoms, and those with Pr, Nd or a noble gas. Eleven electron barriers with those metals, seven of them Cr's, were then 0.77 eV off, or 0.43 without Cr on BN, which was 2.2 eV too low. Three more were stopped unfinished.", "properties": {"electron barrier": {"bar": "missed, with an error in a change of substrate of 0.63 eV, against a bar of 0.40 and 1.31 for predicting no change", "least_change_taken_as_resolved": "0.65 eV"}, "hole barrier": {"bar": "missed, with an error in a change of substrate of 0.80 eV, against a bar of 0.40 and 1.71 for predicting no change", "least_change_taken_as_resolved": "0.8 eV"}}, "failed": {"a barrier's change between two metals on one substrate": "an error of 0.44 eV, against a bar of 0.40 and 0.38 for predicting no change", "work of separation": "an error in a change of 1.04 J/m², against a bar of 0.45 and 0.54 for predicting no change"}}, "known_limit": "Against measurements of liquid metals on crystals with a gap, this method's works of separation did worse than predicting no change. They are those of ideal, clean faces, and can be many times the measured ones, above all on diamond, SiC and nitrides. Our DFT code often warns that a k-mesh, which is shifted off Γ, lacks the crystal's symmetry. For 107 bulk crystals with that warning, the HSE06 gaps were within 0.1 eV of VASP's. Its effect on the slabs is untested.", "warnings": ["Nothing tests how far the two crystals would react in time, or whether this interface could be grown. Other faces, endings or oxygen contents can give very different values."], "caution": "Some of these results are doubtful; see the notes after them.", "substrate": {"formula": "BP", "space_group": "F-43m", "lattice_lengths_A": [4.527, 4.527, 4.527], "face": "(110)", "cells_in_the_ending": 1, "outer_planes_before_relaxing": "BP, BP at 1.6 Å", "on_the_relaxed_bare_face": "each element's outermost atom lies at a depth of 0.0 Å for P and 0.5 Å for B", "hse06_gap_eV": 1.95, "r2scan_rvv10_gap_without_spin_orbit_coupling_eV": 1.38, "spin_orbit_coupling_included": false, "bare_ionisation_energy_eV": 6.09, "bare_electron_affinity_eV": 4.14}, "film": {"formula": "Ag2F", "space_group": "P-3m1", "lattice_lengths_A": [2.97, 2.97, 5.714], "face": "(01-11)", "cells_in_the_ending": 1, "outer_planes_before_relaxing": "Ag₂F, Ag₂F at 2.4 Å", "on_the_relaxed_bare_face": "each element's outermost atom lies at a depth of 0.0 Å for F and 0.1 Å for Ag", "note": "The lattice lengths are the unstrained crystal's, and the bare levels the strained film's.", "bare_work_function_eV": 4.71}, "fit": "3 cells of Ag₂F(01-11) on 4 of BP(110), with [1-101] along [1-1-1], in 58.0 Å² and 157 atoms; the film is strained by +2.2% and +1.6% in the plane and −2.1% along its normal", "values": {"electron_barrier_eV": 1.18, "hole_barrier_eV": 0.77, "work_of_separation_J_per_m2": 1.92, "shortest_distance_across_A": 1.43, "interface_dipole_eV": -0.6}, "standard_errors": {}, "definitions": {"electron_barrier_eV": "The substrate's conduction edge less the Fermi level.", "hole_barrier_eV": "The Fermi level less the substrate's valence edge.", "work_of_separation_J_per_m2": "The energy to part the interface into two relaxed slabs, with the film still strained.", "shortest_distance_across_A": "The shortest distance between an atom of the substrate and one of the film.", "interface_dipole_eV": "How far joining raises the film's levels against the substrate's, from where a common vacuum level puts them."}, "search": ["the learned potential PET-MAD, with D3's dispersion, relaxed 32 placings, and has a work of separation of 2.02 J/m² for this one", "BP ends, before relaxing and in one cell of its face, in BP, BP at 1.6 Å", "Ag₂F ends, before relaxing and in one cell of its face, in Ag₂F, Ag₂F at 2.4 Å"], "other_endings": [], "bonding": "shortest distance across 1.43 Å (F–B, the film's atom first); contacts within 1.17 times their covalent radii and 0.7 Å of both atoms' shortest: F–B 3.5 per nm² at 1.43–1.44 Å, Ag–P 10.4 per nm² at 2.40–2.70 Å, Ag–B 1.7 per nm² at 2.57 Å", "structure": {"cell_A": [[6.402, 4.527, 0.0], [-6.402, 4.527, 0.0], [0.0, 0.0, 46.08]], "symbols": "B P B P B P B P B P B P B P B P B P B P B P B P B P B P B P B P B P B P B P B P B P B P B P B P B P B P B P B P B P B P B P B P B P B P B P B P B P B P B P B P B P B P B P B P B P B P B P B P B P B P B P B P B P B P B P B P Ag F Ag Ag F Ag Ag F Ag Ag F Ag Ag F Ag Ag F Ag Ag F Ag Ag F Ag Ag F Ag Ag F Ag Ag F Ag Ag F Ag Ag F Ag Ag F Ag Ag F Ag", "substrate_atoms": 112, "positions_from_the_learned_potential_A": [[-1.6, 6.56, 7.25], [-3.2, 5.61, 6.77], [-3.2, 4.53, 8.49], [4.8, 3.43, 8.52], [-1.6, 6.79, 10.13], [-3.2, 5.66, 10.11], [-3.2, 4.53, 11.72], [-1.6, 7.92, 11.72], [-1.6, 6.79, 13.32], [-3.2, 5.66, 13.32], [-3.2, 4.53, 14.92], [4.8, 3.4, 14.92], [-1.6, 6.79, 16.52], [-3.2, 5.66, 16.52], [-3.2, 4.53, 18.12], [-1.6, 7.92, 18.12], [-1.6, 6.79, 19.72], [-3.2, 5.66, 19.72], [-3.2, 4.53, 21.32], [4.8, 3.4, 21.32], [-1.6, 6.79, 22.92], [-3.2, 5.66, 22.92], [-3.2, 4.53, 24.52], [-1.6, 7.92, 24.52], [-1.59, 6.77, 26.12], [-3.2, 5.69, 26.12], [-3.18, 4.4, 27.52], [-1.6, 7.92, 27.71], [1.6, 2.03, 7.25], [0.0, 1.09, 6.77], [0.0, 0.0, 8.49], [1.6, 3.43, 8.52], [1.6, 2.26, 10.13], [0.0, 1.13, 10.11], [0.0, 0.0, 11.72], [1.6, 3.4, 11.72], [1.6, 2.26, 13.32], [0.0, 1.13, 13.32], [0.0, 0.0, 14.92], [1.6, 3.4, 14.92], [1.6, 2.26, 16.52], [0.0, 1.13, 16.52], [0.0, 0.0, 18.12], [1.6, 3.4, 18.12], [1.6, 2.26, 19.72], [0.0, 1.13, 19.72], [0.0, 0.0, 21.32], [1.6, 3.4, 21.32], [1.6, 2.26, 22.92], [-0.0, 1.13, 22.92], [-0.0, 9.05, 24.51], [1.6, 3.4, 24.52], [1.6, 2.26, 26.11], [-0.0, 1.15, 26.1], [-0.01, 9.04, 27.66], [1.62, 3.35, 27.77], [1.6, 6.56, 7.25], [0.0, 5.61, 6.77], [0.0, 4.53, 8.49], [-4.8, 3.43, 8.52], [1.6, 6.79, 10.13], [0.0, 5.66, 10.11], [0.0, 4.53, 11.72], [1.6, 7.92, 11.72], [1.6, 6.79, 13.32], [-0.0, 5.66, 13.32], [0.0, 4.53, 14.92], [-4.8, 3.4, 14.92], [1.6, 6.79, 16.52], [-0.0, 5.66, 16.52], [0.0, 4.53, 18.12], [1.6, 7.92, 18.12], [1.6, 6.79, 19.72], [-0.0, 5.66, 19.72], [0.0, 4.53, 21.32], [-4.8, 3.4, 21.32], [1.6, 6.79, 22.92], [-0.0, 5.66, 22.92], [-0.0, 4.52, 24.51], [1.6, 7.92, 24.53], [1.58, 6.77, 26.14], [-0.0, 5.64, 26.11], [-0.0, 4.49, 27.7], [-4.8, 3.41, 27.73], [-1.6, 2.03, 7.25], [3.2, 5.61, 6.77], [3.2, 4.53, 8.49], [-1.6, 3.43, 8.52], [-1.6, 2.26, 10.13], [3.2, 5.66, 10.11], [3.2, 4.53, 11.72], [-1.6, 3.4, 11.72], [-1.6, 2.26, 13.32], [3.2, 5.66, 13.32], [3.2, 4.53, 14.92], [-1.6, 3.4, 14.92], [-1.6, 2.26, 16.52], [3.2, 5.66, 16.52], [3.2, 4.53, 18.12], [-1.6, 3.4, 18.12], [-1.6, 2.26, 19.72], [3.2, 5.66, 19.72], [3.2, 4.53, 21.32], [-1.6, 3.4, 21.32], [-1.6, 2.26, 22.92], [3.2, 5.66, 22.92], [3.2, 4.53, 24.52], [-1.61, 3.4, 24.52], [-1.6, 2.25, 26.1], [3.19, 5.68, 26.13], [3.19, 4.4, 27.55], [-1.62, 3.34, 27.75], [6.21, 4.62, 39.2], [4.25, 3.11, 39.31], [2.27, 4.6, 39.09], [-1.24, 7.63, 36.94], [3.22, 4.62, 36.83], [1.21, 3.07, 36.8], [4.04, 4.65, 34.63], [2.06, 3.08, 34.57], [0.09, 4.53, 34.5], [2.98, 3.06, 32.38], [1.04, 4.72, 32.26], [5.34, 4.64, 32.14], [2.14, 4.63, 30.06], [-0.01, 5.36, 28.84], [-1.96, 7.46, 30.07], [-0.19, 6.13, 39.2], [-2.16, 4.62, 39.31], [-4.13, 6.11, 39.09], [-1.24, 4.62, 36.94], [-3.18, 6.13, 36.83], [-5.19, 4.58, 36.8], [-2.36, 6.16, 34.63], [-4.34, 4.59, 34.57], [0.09, 1.51, 34.5], [-3.5, 4.61, 32.35], [0.96, 1.42, 32.21], [-1.02, 5.97, 32.22], [1.87, 1.81, 29.89], [-0.04, 3.15, 30.3], [-2.34, 4.66, 29.9], [-0.19, 3.11, 39.2], [-2.16, 1.6, 39.31], [-4.13, 3.09, 39.09], [-1.24, 1.6, 36.94], [-3.18, 3.11, 36.83], [1.21, 6.09, 36.8], [-2.36, 3.14, 34.63], [2.06, 6.1, 34.57], [0.09, 7.55, 34.5], [2.99, 6.13, 32.33], [0.81, 7.59, 32.13], [-1.06, 3.09, 32.25], [1.7, 7.48, 30.09], [-0.03, 0.77, 28.87], [-2.1, 1.77, 29.77]], "relaxed_positions_A": [[-1.6, 6.56, 7.25], [-3.2, 5.61, 6.77], [-3.2, 4.53, 8.49], [4.8, 3.43, 8.52], [-1.6, 6.79, 10.13], [-3.2, 5.66, 10.11], [-3.2, 4.53, 11.72], [-1.6, 7.92, 11.72], [-1.6, 6.79, 13.32], [-3.2, 5.66, 13.32], [-3.2, 4.53, 14.92], [4.8, 3.4, 14.92], [-1.6, 6.79, 16.52], [-3.2, 5.66, 16.52], [-3.2, 4.53, 18.12], [-1.6, 7.92, 18.12], [-1.6, 6.79, 19.72], [-3.2, 5.66, 19.72], [-3.2, 4.53, 21.32], [4.8, 3.4, 21.32], [-1.6, 6.79, 22.92], [-3.2, 5.66, 22.92], [-3.2, 4.52, 24.52], [-1.6, 7.92, 24.53], [-1.59, 6.77, 26.12], [-3.19, 5.69, 26.12], [-3.19, 4.39, 27.52], [-1.59, 7.91, 27.73], [1.6, 2.03, 7.25], [0.0, 1.09, 6.77], [0.0, 0.0, 8.49], [1.6, 3.43, 8.52], [1.6, 2.26, 10.13], [0.0, 1.13, 10.11], [0.0, 0.0, 11.72], [1.6, 3.4, 11.72], [1.6, 2.26, 13.32], [0.0, 1.13, 13.32], [0.0, 0.0, 14.92], [1.6, 3.4, 14.92], [1.6, 2.26, 16.52], [0.0, 1.13, 16.52], [0.0, 0.0, 18.12], [1.6, 3.4, 18.12], [1.6, 2.26, 19.72], [0.0, 1.13, 19.72], [0.0, 0.0, 21.32], [1.6, 3.4, 21.32], [1.6, 2.26, 22.92], [0.0, 1.13, 22.92], [0.0, 9.05, 24.52], [1.6, 3.4, 24.53], [1.6, 2.25, 26.12], [0.0, 1.14, 26.11], [-0.01, 9.04, 27.68], [1.63, 3.36, 27.77], [1.6, 6.56, 7.25], [0.0, 5.61, 6.77], [0.0, 4.53, 8.49], [-4.8, 3.43, 8.52], [1.6, 6.79, 10.13], [0.0, 5.66, 10.11], [0.0, 4.53, 11.72], [1.6, 7.92, 11.72], [1.6, 6.79, 13.32], [0.0, 5.66, 13.32], [0.0, 4.53, 14.92], [-4.8, 3.4, 14.92], [1.6, 6.79, 16.52], [0.0, 5.66, 16.52], [0.0, 4.53, 18.12], [1.6, 7.92, 18.12], [1.6, 6.79, 19.72], [0.0, 5.66, 19.72], [0.0, 4.53, 21.32], [-4.8, 3.4, 21.32], [1.6, 6.79, 22.93], [-0.0, 5.66, 22.92], [0.0, 4.52, 24.51], [1.6, 7.92, 24.54], [1.59, 6.77, 26.14], [0.0, 5.63, 26.11], [0.0, 4.49, 27.71], [-4.8, 3.4, 27.74], [-1.6, 2.03, 7.25], [3.2, 5.61, 6.77], [3.2, 4.53, 8.49], [-1.6, 3.43, 8.52], [-1.6, 2.26, 10.13], [3.2, 5.66, 10.11], [3.2, 4.53, 11.72], [-1.6, 3.4, 11.72], [-1.6, 2.26, 13.32], [3.2, 5.66, 13.32], [3.2, 4.53, 14.92], [-1.6, 3.4, 14.92], [-1.6, 2.26, 16.52], [3.2, 5.66, 16.52], [3.2, 4.53, 18.12], [-1.6, 3.4, 18.12], [-1.6, 2.26, 19.72], [3.2, 5.66, 19.72], [3.2, 4.53, 21.32], [-1.6, 3.4, 21.32], [-1.6, 2.26, 22.92], [3.2, 5.66, 22.93], [3.2, 4.52, 24.53], [-1.6, 3.4, 24.52], [-1.6, 2.25, 26.1], [3.2, 5.68, 26.13], [3.21, 4.4, 27.54], [-1.62, 3.35, 27.75], [6.2, 4.63, 39.21], [4.23, 3.12, 39.32], [2.26, 4.61, 39.11], [-1.25, 7.64, 36.96], [3.21, 4.63, 36.85], [1.2, 3.08, 36.81], [4.03, 4.66, 34.64], [2.05, 3.09, 34.58], [0.07, 4.54, 34.52], [2.96, 3.07, 32.39], [1.03, 4.72, 32.3], [5.32, 4.64, 32.16], [2.1, 4.63, 30.1], [-0.02, 5.38, 28.84], [-1.97, 7.48, 30.08], [-0.2, 6.14, 39.21], [-2.17, 4.63, 39.32], [-4.14, 6.12, 39.11], [-1.25, 4.62, 36.96], [-3.19, 6.14, 36.85], [-5.21, 4.59, 36.81], [-2.37, 6.17, 34.64], [-4.35, 4.6, 34.58], [0.07, 1.52, 34.52], [-3.49, 4.6, 32.36], [0.97, 1.45, 32.22], [-1.06, 5.99, 32.24], [1.89, 1.8, 29.88], [-0.02, 3.17, 30.31], [-2.32, 4.66, 29.93], [-0.2, 3.12, 39.21], [-2.17, 1.61, 39.32], [-4.14, 3.1, 39.11], [-1.25, 1.61, 36.96], [-3.19, 3.12, 36.85], [1.2, 6.1, 36.81], [-2.37, 3.15, 34.64], [2.05, 6.11, 34.58], [0.07, 7.56, 34.52], [2.99, 6.14, 32.34], [0.85, 7.61, 32.16], [-1.05, 3.09, 32.26], [1.67, 7.48, 30.09], [-0.04, 0.76, 28.89], [-2.13, 1.75, 29.77]], "largest_force_eV_per_A": 0.029}, "notes_on_the_results": {"warnings": ["The joined cell has rearranged, moving an atom of F in Ag₂F by 1.4 Å, and another search could end elsewhere."]}, "run_times": ["structure search with the learned potential PET-MAD and D3 (157 atoms): 494 s on 16 vCPUs (AMD EPYC).", "r²SCAN+rVV10 potentials and edges of a bulk crystal in our DFT code (2 atoms): 6 s on 16 vCPUs (Intel Xeon).", "HSE06 band edges of a bulk crystal in our DFT code (2 atoms): 7 s on 16 vCPUs (Intel Xeon).", "r²SCAN+rVV10 relaxation of a slab in our DFT code, 3 runs (45 to 157 atoms): 29 to 100 s each on 16 vCPUs (AMD EPYC).", "r²SCAN+rVV10 single point of a slab in our DFT code, 3 runs (45 to 157 atoms): 50 to 154 s each on 16 vCPUs (AMD EPYC, Intel Xeon)."]}